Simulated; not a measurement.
{"series": "Wet etching by HF₂⁻ with NH₄⁺, with 3 further water molecules: Si–OSiH₃, with F or OSiH₃ on the centre", "what_changes": "the number of OSiH₃ groups on the centre", "about": "These values are gathered from the members' own records, and the series may have further members that aren't given here. A pair of members is compared in the methods that have both. The methods disagree on it if two put it in opposite orders, each by more than any stated margin, and it's otherwise too close to tell if one is within that margin. Signs are counted likewise. A percentage is null where the mean size is within the margin. Agreement between methods doesn't show that they're right.", "quantities": [{"quantity": "the free-energy barrier at 25 °C, in kJ/mol, as the largest rise from the separate reactants, their complex or an intermediate", "methods_and_checks": ["Each cluster is a free molecule, whose name gives the bond that breaks after a dash, or as atoms 1 and 2 of its SMILES, and one step's rate isn't a film's etch rate. The functionals' values are def2-TZVPD single points by PySCF 2.15.1, in SMD water unless another continuum is named, on B3LYP-D4's structures, which a learned potential proposed, and with B3LYP-D4's vibrations. Any CCSD(T) is Psi4 1.11's DLPNO, with MP2's correction to the basis limit and ωB97M-V's solvation. The separate reactants are the cluster alone, and the etchant with its waters, each at 1 mol/L but for water, which is pure. Every method's barrier is along the path whose top is the lowest found by ωB97M-V, though it may start from a minimum beside that path, and every method's highest free energy is on that same path, which needn't be the lowest by the other methods. These calculations missed their check against measurements. ωB97M-V's barriers are 13 kJ/mol (17%) off on average for molecules in water, and order 49 of 53 clearly different pairs rightly, but its differences are about as far off as the measured ones are large. Against films' etch rates it's 27 kJ/mol (30%) off for Si, Ge and their compounds, and 44 (54%) too low for metals' oxides. It orders only 24 of 35 clear pairs of films rightly, and wrongly makes nitride faster than silica in dilute HF, and Ge slower than Si in H₂O₂.", "The etchant's parts start together, and the cost of bringing them together from a dilute bath is left out."], "members": [{"member": "SiF₃–OSiH₃", "note": "Associative. Its zero leaves out the coming together of HF₂⁻ and NH₄⁺ from a dilute bath, whose free energy is +11 kJ/mol by ωB97M-V at 1 mol/L, from three waters round each.", "ωB97M-V": 21.1, "PBE0-D3(BJ)": 29.1, "r²SCAN-D4": 21.9, "LC-ωPBE-D3(BJ)": 28.6, "ωB97M-V in C-PCM": 29.3}, {"member": "Si(OSiH₃)F₂–OSiH₃", "note": "Associative. Its zero leaves out the coming together of HF₂⁻ and NH₄⁺ from a dilute bath, whose free energy is +11 kJ/mol by ωB97M-V at 1 mol/L, from three waters round each.", "ωB97M-V": 27.8, "PBE0-D3(BJ)": 41.8, "r²SCAN-D4": 20.7, "LC-ωPBE-D3(BJ)": 36.9, "ωB97M-V in C-PCM": 41.4}, {"member": "Si(OSiH₃)₂F–OSiH₃", "note": "Associative. Its zero leaves out the coming together of HF₂⁻ and NH₄⁺ from a dilute bath, whose free energy is +11 kJ/mol by ωB97M-V at 1 mol/L, from three waters round each.", "ωB97M-V": 53.7, "PBE0-D3(BJ)": 60.4, "r²SCAN-D4": 51.9, "LC-ωPBE-D3(BJ)": 58.7, "ωB97M-V in C-PCM": 60.7}, {"member": "Si(OSiH₃)₃–OSiH₃", "note": "Associative. Its zero leaves out the coming together of HF₂⁻ and NH₄⁺ from a dilute bath, whose free energy is +11 kJ/mol by ωB97M-V at 1 mol/L, from three waters round each.", "ωB97M-V": 60.5, "PBE0-D3(BJ)": 62.4, "r²SCAN-D4": 52.5, "LC-ωPBE-D3(BJ)": 58.0, "ωB97M-V in C-PCM": 69.2}], "agreement": {"margin": 4.0, "all methods": {"on_each_member's_sign": {"agree": 4, "disagree": 0}, "on_each_pair's_order": {"agree": 4, "disagree": 0, "too_close_to_tell": 2}}, "PBE0-D3(BJ) against ωB97M-V": {"on_each_member's_sign": {"agree": 4, "disagree": 0}, "on_each_pair's_order": {"agree": 5, "disagree": 0, "too_close_to_tell": 1}, "mean_difference": 7.65, "mean_absolute_difference_as_percent_of_the_mean_size": 18.8, "mean_absolute_difference_in_changes_between_members_as_percent_of_their_mean_size": 26.1}, "r²SCAN-D4 against ωB97M-V": {"on_each_member's_sign": {"agree": 4, "disagree": 0}, "on_each_pair's_order": {"agree": 4, "disagree": 0, "too_close_to_tell": 2}, "mean_difference": -4.03, "mean_absolute_difference_as_percent_of_the_mean_size": 10.9, "mean_absolute_difference_in_changes_between_members_as_percent_of_their_mean_size": 22.0}, "LC-ωPBE-D3(BJ) against ωB97M-V": {"on_each_member's_sign": {"agree": 4, "disagree": 0}, "on_each_pair's_order": {"agree": 5, "disagree": 0, "too_close_to_tell": 1}, "mean_difference": 4.77, "mean_absolute_difference_as_percent_of_the_mean_size": 14.8, "mean_absolute_difference_in_changes_between_members_as_percent_of_their_mean_size": 25.9}, "ωB97M-V in C-PCM against ωB97M-V": {"on_each_member's_sign": {"agree": 4, "disagree": 0}, "on_each_pair's_order": {"agree": 6, "disagree": 0}, "mean_difference": 9.38, "mean_absolute_difference_as_percent_of_the_mean_size": 23.0, "mean_absolute_difference_in_changes_between_members_as_percent_of_their_mean_size": 14.1}}}, {"quantity": "the path's highest free energy above the separate reactants at 25 °C, in kJ/mol", "methods_and_checks": ["Each cluster is a free molecule, whose name gives the bond that breaks after a dash, or as atoms 1 and 2 of its SMILES, and one step's rate isn't a film's etch rate. The functionals' values are def2-TZVPD single points by PySCF 2.15.1, in SMD water unless another continuum is named, on B3LYP-D4's structures, which a learned potential proposed, and with B3LYP-D4's vibrations. Any CCSD(T) is Psi4 1.11's DLPNO, with MP2's correction to the basis limit and ωB97M-V's solvation. The separate reactants are the cluster alone, and the etchant with its waters, each at 1 mol/L but for water, which is pure. Every method's barrier is along the path whose top is the lowest found by ωB97M-V, though it may start from a minimum beside that path, and every method's highest free energy is on that same path, which needn't be the lowest by the other methods. These calculations missed their check against measurements. ωB97M-V's barriers are 13 kJ/mol (17%) off on average for molecules in water, and order 49 of 53 clearly different pairs rightly, but its differences are about as far off as the measured ones are large. Against films' etch rates it's 27 kJ/mol (30%) off for Si, Ge and their compounds, and 44 (54%) too low for metals' oxides. It orders only 24 of 35 clear pairs of films rightly, and wrongly makes nitride faster than silica in dilute HF, and Ge slower than Si in H₂O₂.", "The etchant's parts start together, and the cost of bringing them together from a dilute bath is left out."], "members": [{"member": "SiF₃–OSiH₃", "ωB97M-V": 21.1, "PBE0-D3(BJ)": 29.1, "r²SCAN-D4": 19.2, "LC-ωPBE-D3(BJ)": 28.6, "ωB97M-V in C-PCM": 29.3}, {"member": "Si(OSiH₃)F₂–OSiH₃", "ωB97M-V": 27.8, "PBE0-D3(BJ)": 41.8, "r²SCAN-D4": 20.7, "LC-ωPBE-D3(BJ)": 36.9, "ωB97M-V in C-PCM": 41.4}, {"member": "Si(OSiH₃)₂F–OSiH₃", "ωB97M-V": 53.7, "PBE0-D3(BJ)": 60.4, "r²SCAN-D4": 51.9, "LC-ωPBE-D3(BJ)": 58.7, "ωB97M-V in C-PCM": 60.7}, {"member": "Si(OSiH₃)₃–OSiH₃", "ωB97M-V": 60.5, "PBE0-D3(BJ)": 62.4, "r²SCAN-D4": 52.5, "LC-ωPBE-D3(BJ)": 58.0, "ωB97M-V in C-PCM": 69.2}], "agreement": {"margin": 4.0, "all methods": {"on_each_member's_sign": {"agree": 4, "disagree": 0}, "on_each_pair's_order": {"agree": 4, "disagree": 0, "too_close_to_tell": 2}}, "PBE0-D3(BJ) against ωB97M-V": {"on_each_member's_sign": {"agree": 4, "disagree": 0}, "on_each_pair's_order": {"agree": 5, "disagree": 0, "too_close_to_tell": 1}, "mean_difference": 7.65, "mean_absolute_difference_as_percent_of_the_mean_size": 18.8, "mean_absolute_difference_in_changes_between_members_as_percent_of_their_mean_size": 26.1}, "r²SCAN-D4 against ωB97M-V": {"on_each_member's_sign": {"agree": 4, "disagree": 0}, "on_each_pair's_order": {"agree": 4, "disagree": 0, "too_close_to_tell": 2}, "mean_difference": -4.7, "mean_absolute_difference_as_percent_of_the_mean_size": 11.5, "mean_absolute_difference_in_changes_between_members_as_percent_of_their_mean_size": 16.5}, "LC-ωPBE-D3(BJ) against ωB97M-V": {"on_each_member's_sign": {"agree": 4, "disagree": 0}, "on_each_pair's_order": {"agree": 5, "disagree": 0, "too_close_to_tell": 1}, "mean_difference": 4.77, "mean_absolute_difference_as_percent_of_the_mean_size": 14.8, "mean_absolute_difference_in_changes_between_members_as_percent_of_their_mean_size": 25.9}, "ωB97M-V in C-PCM against ωB97M-V": {"on_each_member's_sign": {"agree": 4, "disagree": 0}, "on_each_pair's_order": {"agree": 6, "disagree": 0}, "mean_difference": 9.38, "mean_absolute_difference_as_percent_of_the_mean_size": 23.0, "mean_absolute_difference_in_changes_between_members_as_percent_of_their_mean_size": 14.1}}}]}